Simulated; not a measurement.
{"title": "Diffusion of Na through Ti₃SiC₂, as an interstitial", "series": ["Guests in Ti₃SiC₂, between the sites", "Na in conducting carbides, between the sites"], "method": "Plane-wave PAW DFT in our DFT code, in a neutral periodic cell of the ideal crystal, of fixed size, at 0 K, with no zero-point energy or spin–orbit coupling. The learned potential PET-OMat-S 1.0 proposed starting structures, and gives none of the values. r²SCAN relaxed them with quicker settings: a 2×2×2 k-mesh, a smearing of 0.2 eV, coarser grids, larger cores for a host's late metals, and plane waves that fade out around 390 eV. r²SCAN's energies are single points at those structures, on a 6×6×4 mesh (interpolated from a coarser one) with that cutoff at 390 eV and a search for lower electronic and magnetic states, and are extrapolated from a smearing of 0.1 eV to none. PBEsol, RPBE and optB86b-vdW gave single points on the coarse mesh, with spin only where r²SCAN has moments and with those structures stretched to each one's own lattice, and take r²SCAN's correction for the mesh.", "search": "The potential found 26 forms and tried 108 paths between them. r²SCAN then made 35 relaxations, screened the saddles that could matter by single points, and made 34 climbing-image elastic bands, from bent starts. No saddle's vibrations were calculated. The search lets the guest push out a host atom that stays near, but adds no other defect to the ideal crystal. This is diffusion through the perfect lattice, while in a real film grain boundaries are often much faster.", "definitions": "The migration barrier is the highest saddle of the lowest path found on which the guest can travel without end, over the defect's lowest form. The highest saddle over the guest's own element is the solution energy plus the barrier. The guest comes from body-centred cubic Na. The host's formation energy takes its carbon from diamond. A relaxation volume is by how much the defect would swell the crystal at a fixed shape (which the bulk modulus also assumes), and directions are on the conventional cell's three axes.", "known_errors": "Interstitials' barriers in compounds haven't been checked against measurements. In tests, a final mesh 1.6 times as dense moved 9 barriers by 0.01 eV on average (0.4% of their size, and 0.03 eV at most), and 21 vacancies' formation energies by 0.03 eV on average (1.4% of their size, and 0.13 eV at most). Cells of twice the size moved 14 barriers by 0.09 eV on average (3.0% of their size, and 0.39 eV at most), and 12 vacancies' formation energies by 0.07 eV on average (2.3% of their size, and 0.29 eV at most). VASP in our DFT code's place moved 7 barriers by 0.01 eV on average (0.3% of their size, and 0.02 eV at most), and 4 vacancies' formation energies by 0.01 eV on average (0.3% of their size, and 0.02 eV at most). The search can miss a lower path or form. Of 53 routes that a test searched again, twice as hard and with other potentials, 4 ended with a saddle or a resting form over 0.1 eV lower, and 2 with one that much higher, by up to 23% of the barrier. ", "host": {"name": "Ti₃SiC₂", "structure": "layered MAX phase", "space_group": "P6_3/mmc (194)", "r²SCAN lattice constants, Å": [3.067, 3.067, 17.681], "r²SCAN bulk modulus, GPa": 193, "supercell": "192 sites, at least 12.27 Å from their images", "formation energy, eV per atom": {"r²SCAN": -0.97, "PBEsol": -0.93, "RPBE": -0.86, "optB86b-vdW": -0.93}, "r²SCAN mean Bader charges, e": {"Ti": 1.62, "Si": -1.04, "C": -1.92}}, "values": {"migration barrier, eV": {"r²SCAN": 0.24, "PBEsol": 0.22, "RPBE": 0.25, "optB86b-vdW": 0.17}, "solution energy, eV": {"r²SCAN": 3.69, "PBEsol": 3.89, "RPBE": 3.76, "optB86b-vdW": 3.93}, "highest saddle over the guest's own element, eV": {"r²SCAN": 3.93, "PBEsol": 4.11, "RPBE": 4.01, "optB86b-vdW": 4.1}, "directions": "That barrier is for travel within the (0 0 1) plane or any equivalent.", "migration barrier in all three dimensions (an upper bound), eV": {"r²SCAN": 6.26, "PBEsol": 6.4, "RPBE": 6.22, "optB86b-vdW": 6.03}, "agreement": "r²SCAN, PBEsol, RPBE and optB86b-vdW put the migration barrier from 0.17 to 0.25 eV, a spread of 33% of r²SCAN's value."}, "rates": {"about": "Each is log₁₀ of a rate in s⁻¹, as ν exp(−E/kT) with that functional's energy. ν is 1.3 THz, the frequency in a sine-shaped well of the limiting hop's r²SCAN height, length and mass. That leaves out the entropy and the number of equivalent hops, which can add two or more decades, and an error of 0.1 eV is 0.75 decades at 400 °C. Where the barrier is under a few kT, this law doesn't hold.", "one interstitial's passages over the highest saddle": {"100 °C": {"r²SCAN": 8.9, "PBEsol": 9.2, "RPBE": 8.7, "optB86b-vdW": 9.8}, "400 °C": {"r²SCAN": 10.3, "PBEsol": 10.5, "RPBE": 10.2, "optB86b-vdW": 10.8}, "800 °C": {"r²SCAN": 11.0, "PBEsol": 11.1, "RPBE": 10.9, "optB86b-vdW": 11.3}}}, "the lowest form, in r²SCAN": {"form": "The guest is on a site of Si, 0.09 Å from its centre. Empty or shared site: Si (3.0 Å from the guest). An atom of Si (3.1 Å from the guest) lies off the sites, 2.36 Å from an atom of Si. An atom of Si (4.3 Å from the guest) lies off the sites, 2.31 Å from an atom of Si.", "guest's nearest atoms' distances, Å": {"Ti": [2.77, 2.77, 2.79, 2.79, 2.85, 2.85], "Si": [2.97, 3.03, 3.04, 3.04, 3.06, 3.11], "C": [3.55, 3.55]}, "guest's Bader charge, e": 0.69, "guest's Bader volume, Å³": 7.8, "guest's moment, μB": 0.08, "relaxation volume, Å³": 17.1, "atoms around the guest (x y z from it, Å)": "Ti 1.58 -0.79 2.14; Ti 1.58 -0.79 -2.14; Ti -1.62 -0.83 -2.11; Ti -1.62 -0.83 2.11; Ti -0.02 1.90 2.13; Ti -0.02 1.90 -2.13; Si -1.72 -2.43 0.00; Si -1.43 2.67 0.00; Si -3.04 0.01 0.00; Si 1.38 2.71 0.00; Si 3.03 0.42 0.00; Si 2.47 -1.89 0.00"}, "the highest saddle, in r²SCAN": {"on a hop in which": "an atom of Si moves 3.31 Å, the guest moves 1.62 Å, an atom of Si moves 1.2 Å and an atom of Si moves 1.03 Å", "guest's nearest atoms' distances, Å": {"Si": [2.46, 2.62, 2.83, 2.88], "Ti": [2.54, 2.54, 2.81, 2.81, 3.19, 3.19]}, "guest's Bader charge, e": 0.68, "guest's Bader volume, Å³": 7.1, "guest's moment, μB": 0.0, "relaxation volume, Å³": 16.4, "atoms around the guest (x y z from it, Å)": "Si -1.81 1.66 0.00; Ti 1.34 -0.31 2.14; Ti 1.34 -0.31 -2.14; Si 1.47 -2.17 0.00; Ti -1.92 -0.25 2.04; Ti -1.92 -0.25 -2.04; Si 2.79 0.49 0.00; Si -1.93 -2.14 0.00; Ti -0.32 2.42 2.05; Ti -0.32 2.42 -2.05; C -0.31 -1.14 -3.11; C -0.31 -1.14 3.11"}, "path": {"about": "Energies here are r²SCAN's with the quicker settings, over form A, which is the lowest with the final ones. These hops can be repeated without end, and each round advances the guest by 2.66 Å along [1 2 0] on average.", "forms": {"A": {"energy, eV": 0.0, "form": "The guest is on a site of Si, 0.09 Å from its centre. Empty or shared site: Si (3.0 Å from the guest). An atom of Si (3.1 Å from the guest) lies off the sites, 2.36 Å from an atom of Si. An atom of Si (4.3 Å from the guest) lies off the sites, 2.31 Å from an atom of Si."}, "B": {"energy, eV": 0.09, "form": "The guest lies off the sites, 1.54 Å from the nearest. Empty or shared sites: Si (1.5 Å from the guest), Si (1.6 Å from the guest). An atom of Si (2.5 Å from the guest) lies off the sites, 2.38 Å from an atom of Si. An atom of Si (2.5 Å from the guest) lies off the sites, 2.36 Å from an atom of Si."}, "C": {"energy, eV": 0.01, "form": "The guest is on a site of Si, 0.07 Å from its centre. Empty or shared sites: Si (3.0 Å from the guest), Si (5.2 Å from the guest). An atom of Si (3.0 Å from the guest) lies off the sites, 2.35 Å from an atom of Si. An atom of Si (4.6 Å from the guest) lies off the sites, 2.32 Å from an atom of Si. An atom of Si (5.0 Å from the guest) lies off the sites, 2.33 Å from an atom of Si."}}, "hops": [{"from": "B", "to": "A", "in which": "an atom of Si moves 3.31 Å, the guest moves 1.62 Å, an atom of Si moves 1.2 Å and an atom of Si moves 1.03 Å", "top, eV": 0.2}, {"from": "A", "to": "C", "in which": "an atom of Si moves 0.66 Å", "top, eV": 0.01}, {"from": "C", "to": "A", "in which": "an atom of Si moves 1.58 Å, an atom of Si moves 1.35 Å and an atom of Si moves 1.24 Å", "top, eV": 0.16}, {"from": "A", "to": "A", "in which": "an atom of Si moves 1.8 Å and an atom of Si moves 1.8 Å", "top, eV": 0.06}, {"from": "A", "to": "B", "in which": "an atom of Si moves 3.31 Å, the guest moves 1.62 Å, an atom of Si moves 1.2 Å and an atom of Si moves 1.03 Å", "top, eV": 0.2}]}, "run_times": ["r²SCAN relaxation of the perfect supercell, in our DFT code (192 atoms): 189 s on 16 vCPUs (AMD EPYC).", "r²SCAN single points at the full cutoff, on the fine mesh with a search for lower electronic states, and on the coarse mesh, in our DFT code (192 atoms): 1,131 s on 32 vCPUs (AMD EPYC).", "single points in PBEsol, RPBE, optB86b-vdW, in our DFT code (192 atoms): 349 s on 8 vCPUs (AMD EPYC).", "relaxations of a reference crystal or molecule in each functional, in our DFT code, 10 runs (2 to 12 atoms): 4 to 38 s each on 8 vCPUs (AMD EPYC).", "a search for forms and paths with the learned potential PET-OMat-S 1.0, which only proposes structures, 2 runs (193 atoms): 1,936 to 2,096 s each on 8 vCPUs (AMD EPYC).", "a stretch of the search for the lowest path, which is many r²SCAN relaxations and elastic bands, in our DFT code (193 atoms): 1,669 s on one H100.", "r²SCAN single points at the full cutoff, on the fine mesh with a search for lower electronic states, and on the coarse mesh, in our DFT code, 8 runs (193 atoms): 51 to 99 s each on one H100.", "single points in PBEsol, RPBE, optB86b-vdW, in our DFT code (193 atoms): 158 s on one H100."]}